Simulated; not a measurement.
{"material": "I4/mcm Mo₅Si₃(100) on 4H SiC(10-10)", "family": "metals on semiconductors and insulators", "design": {"substrate": "SiC 4H", "film": "Mo5Si3", "fit": 1}, "method": "One abrupt interface between two stoichiometric slabs in vacuum, at 0 K, with the film strained to the substrate. Indices are on the axes of each space group's standard setting. Each crystal was relaxed beforehand in r²SCAN+rVV10 in VASP. The learned potential PET-MAD ranked its faces and endings, and with D3 chose the arrangement, and but for magnetic metals and some other magnets set the film's thinning and inner displacements and each slab's far face, which DFT holds as they are. r²SCAN+rVV10 in our DFT code (PAW, 480 eV, dipole correction) relaxed up to 6 Å on each side of the interface, and the same atoms of each slab alone, for up to three pairs of endings. The values are those of the pair with the highest work of separation less the cost of its two cuts, which is the potential's less what the bare slabs gain in DFT. Band edges are those of the unstrained bulk crystals in HSE06, plus any spin–orbit shift from r²SCAN in VASP, lined up by the atoms' potentials in each slab's middle, and followed to the interface along any field there.", "check_against_measurements": {"summary": "The barriers were compared with published measurements on 249 pairs, whatever face was measured and with a pair's two barriers related by its measured gap, and were 0.45 eV off for electrons and 0.53 for holes (root mean square), with the largest misses on wide gaps. Their differences between two substrates under one metal beat predicting none, though for electrons only narrowly without the gaps of over 5 eV, but those between two metals on one substrate didn't: they were 0.44 eV off against 0.38, though 70% of those measured at 0.2 eV or more had the right sign. The works were compared with those of 62 pairs, mostly from liquid drops on ceramics or glass and then raised by 28% (the median by which the solid metals' calculated surface energies exceed their liquids' measured surface tensions), and were 0.76 J/m² too high on average, most of all on nitrides, SiC and diamond, and their differences were worse than predicting none (1.04 against 0.54 J/m²). The dipole is unchecked. Where two metals' barriers were calculated to differ by 0.65 eV or more, the measured difference was typically a third of that, so a ranking of metals is the calculation's, and may not hold in real contacts. The 25 electron barriers that were calculated at 0.6 eV or less, with 1.5 eV or more for holes, were 0.5 eV too low on average. About a fifth of the library was added after this comparison: most of its magnets, ordered alloys and semimetals, every crystal of over 24 atoms, and those with Pr, Nd or a noble gas. Eleven electron barriers with those metals, seven of them Cr's, were then 0.77 eV off, or 0.43 without Cr on BN, which was 2.2 eV too low. Three more were stopped unfinished.", "properties": {"electron barrier": {"bar": "missed, with an error in a change of substrate of 0.63 eV, against a bar of 0.40 and 1.31 for predicting no change", "least_change_taken_as_resolved": "0.65 eV"}, "hole barrier": {"bar": "missed, with an error in a change of substrate of 0.80 eV, against a bar of 0.40 and 1.71 for predicting no change", "least_change_taken_as_resolved": "0.8 eV"}}, "failed": {"a barrier's change between two metals on one substrate": "an error of 0.44 eV, against a bar of 0.40 and 0.38 for predicting no change", "work of separation": "an error in a change of 1.04 J/m², against a bar of 0.45 and 0.54 for predicting no change"}}, "known_limit": "Against measurements of liquid metals on crystals with a gap, this method's works of separation did worse than predicting no change. They are those of ideal, clean faces, and can be many times the measured ones, above all on diamond, SiC and nitrides.", "warnings": ["Nothing tests how far the two crystals would react in time, or whether this interface could be grown. Other faces, endings or oxygen contents can give very different values."], "caution": "Some of these results are doubtful; see the notes after them.", "substrate": {"formula": "SiC", "space_group": "P6_3mc (4H)", "lattice_lengths_A": [3.074, 3.074, 10.063], "face": "(10-10)", "cells_in_the_ending": 1, "outer_planes_before_relaxing": "SiC, Si₂C₂ at 0.9 Å, SiC at 1.8 Å, SiC at 2.7 Å", "on_the_relaxed_bare_face": "each element's outermost atom lies at a depth of 0.0 Å for C and 0.1 Å for Si", "hse06_gap_eV": 3.14, "r2scan_rvv10_gap_without_spin_orbit_coupling_eV": 2.57, "spin_orbit_coupling_included": false, "bare_ionisation_energy_eV": 6.39, "bare_electron_affinity_eV": 3.25}, "film": {"formula": "Mo5Si3", "space_group": "I4/mcm", "lattice_lengths_A": [9.634, 9.634, 4.892], "face": "(100)", "cells_in_the_ending": 1, "outer_planes_before_relaxing": "Mo₂, Mo₂Si₂ at 0.7 Å, Mo₂ at 1.5 Å, Si₂ at 2.4 Å", "on_the_relaxed_bare_face": "each element's outermost atom lies at a depth of 0.0 Å for Mo and 0.2 Å for Si", "note": "The lattice lengths are the unstrained crystal's, and the bare levels the strained film's.", "bare_work_function_eV": 4.29}, "fit": "2 cells of Mo₅Si₃(100) on 3 of SiC(10-10), with [010] along [1-210], in 92.8 Å² and 264 atoms; the film is strained by +2.9% and −4.3% in the plane and +0.8% along its normal", "values": {"electron_barrier_eV": 1.61, "hole_barrier_eV": 1.53, "work_of_separation_J_per_m2": 3.48, "shortest_distance_across_A": 1.97, "interface_dipole_eV": -0.58}, "standard_errors": {}, "definitions": {"electron_barrier_eV": "The substrate's conduction edge less the Fermi level.", "hole_barrier_eV": "The Fermi level less the substrate's valence edge.", "work_of_separation_J_per_m2": "The energy to part the interface into two relaxed slabs, with the film still strained.", "shortest_distance_across_A": "The shortest distance between an atom of the substrate and one of the film.", "interface_dipole_eV": "How far joining raises the film's levels against the substrate's, from where a common vacuum level puts them."}, "search": ["the learned potential PET-MAD, with D3's dispersion, relaxed 30 placings of 3 pairs of endings, and has a work of separation of 3.70 J/m² for this one", "SiC ends, before relaxing and in one cell of its face, in SiC, Si₂C₂ at 0.9 Å, SiC at 1.8 Å, SiC at 2.7 Å", "Mo₅Si₃ ends, before relaxing and in one cell of its face, in Mo₂, Mo₂Si₂ at 0.7 Å, Mo₂ at 1.5 Å, Si₂ at 2.4 Å"], "other_endings": ["in the same DFT with Mo₅Si₃ ending in Si₂, Mo₂ at 0.5 Å, Mo₂ at 1.0 Å, Si₂ at 1.6 Å, which ranks 0.40 J/m² behind: electron barrier 1.63 eV, hole barrier 1.51 eV, dipole −0.30 eV and work of separation 3.07 J/m², with a bare work function of 4.58 eV for Mo₅Si₃ and Si–C nearest across (its joined cell's furthest atom, of Si, moved 0.93 Å; less sure, for states deep in a bare slab's gap)", "in the same DFT with Mo₅Si₃ ending in Mo₂, Si₂ at 1.0 Å, Mo₂ at 1.9 Å, Mo₂Si₂ at 2.7 Å, which ranks 0.76 J/m² behind: electron barrier 1.62 eV, hole barrier 1.52 eV, dipole −0.87 eV and work of separation 2.51 J/m², with a bare work function of 3.99 eV for Mo₅Si₃ and Si–C nearest across (its joined cell's furthest atom, of Si, moved 0.63 Å; less sure, for states deep in a bare slab's gap)"], "bonding": "shortest distance across 1.97 Å (Si–C, the film's atom first); contacts within 1.17 times their covalent radii and 0.7 Å of both atoms' shortest: Si–C 1.1 per nm² at 1.97 Å, Mo–C 10.8 per nm² at 2.16–2.65 Å, Si–Si 1.1 per nm² at 2.33 Å, Mo–Si 14.0 per nm² at 2.42–2.95 Å", "structure": {"cell_A": [[9.222, 0.0, 0.0], [0.0, 10.063, 0.0], [0.0, 0.0, 46.08]], "symbols": "Si C Si Si C C Si C Si C Si Si C C Si C Si C Si Si C C Si C Si C Si Si C C Si C Si C Si Si C C Si C Si C Si Si C C Si C Si C Si Si C C Si C Si C Si Si C C Si C Si C Si Si C C Si C Si C Si Si C C Si C Si C Si Si C C Si C Si C Si Si C C Si C Si C Si Si C C Si C Si C Si Si C C Si C Si C Si Si C C Si C Si C Si Si C C Si C Si C Si Si C C Si C Si C Si Si C C Si C Si C Si Si C C Si C Si C Si Si C C Si C Si C Si Si C C Si C Si Si Mo Mo Mo Mo Si Si Mo Mo Mo Mo Si Si Mo Mo Si Si Mo Mo Mo Mo Si Si Mo Mo Mo Mo Si Si Mo Mo Si Si Mo Mo Mo Mo Si Si Mo Mo Mo Mo Si Si Mo Mo Si Si Mo Mo Mo Mo Si Si Mo Mo Mo Mo Si Si Mo Mo Si Si Mo Mo Mo Mo Si Si Mo Mo Mo Mo Si Si Mo Mo Si Si Mo Mo Mo Mo Si Si Mo Mo Mo Mo Si Si Mo Mo", "substrate_atoms": 168, "positions_from_the_learned_potential_A": [[1.54, 2.4, 6.91], [1.54, 0.69, 6.85], [3.07, 9.98, 7.46], [3.07, 5.07, 7.76], [3.07, 8.19, 7.7], [3.07, 3.26, 7.47], [1.54, 7.62, 8.43], [1.54, 5.69, 8.5], [0.0, 2.47, 9.41], [9.22, 0.63, 9.38], [1.54, 0.0, 10.25], [1.54, 5.05, 10.31], [1.54, 8.18, 10.28], [1.54, 3.17, 10.23], [3.07, 7.58, 11.15], [3.07, 5.66, 11.15], [1.54, 2.52, 12.04], [1.54, 0.62, 12.04], [3.07, 0.0, 12.93], [3.07, 5.03, 12.93], [3.07, 8.18, 12.93], [3.07, 3.15, 12.93], [1.54, 7.55, 13.82], [1.54, 5.66, 13.82], [0.0, 2.52, 14.7], [0.0, 0.62, 14.7], [1.54, 0.0, 15.59], [1.54, 5.03, 15.59], [1.54, 8.18, 15.59], [1.54, 3.15, 15.59], [3.07, 7.55, 16.48], [3.07, 5.66, 16.48], [1.54, 2.52, 17.37], [1.54, 0.62, 17.37], [3.07, 0.0, 18.25], [3.07, 5.03, 18.25], [3.07, 8.18, 18.25], [3.07, 3.15, 18.25], [1.54, 7.55, 19.14], [1.54, 5.66, 19.14], [9.22, 2.52, 20.05], [0.01, 0.63, 20.03], [1.55, 0.03, 20.92], [1.53, 5.02, 20.9], [1.55, 8.2, 20.89], [1.54, 3.15, 20.93], [3.07, 7.54, 21.73], [3.06, 5.65, 21.78], [1.53, 2.55, 22.75], [1.56, 0.67, 22.68], [0.04, 0.06, 23.55], [9.17, 5.06, 23.52], [0.06, 8.2, 23.55], [0.0, 3.22, 23.6], [1.63, 7.44, 24.39], [1.53, 5.61, 24.51], [4.61, 2.4, 6.91], [4.61, 0.69, 6.85], [6.15, 9.98, 7.46], [6.15, 5.07, 7.76], [6.15, 8.19, 7.7], [6.15, 3.26, 7.47], [4.61, 7.62, 8.43], [4.61, 5.69, 8.5], [3.07, 2.47, 9.41], [3.07, 0.63, 9.38], [4.61, 0.0, 10.25], [4.61, 5.05, 10.31], [4.61, 8.18, 10.28], [4.61, 3.17, 10.23], [6.15, 7.58, 11.15], [6.15, 5.66, 11.15], [4.61, 2.52, 12.04], [4.61, 0.62, 12.04], [6.15, 0.0, 12.93], [6.15, 5.03, 12.93], [6.15, 8.18, 12.93], [6.15, 3.15, 12.93], [4.61, 7.55, 13.82], [4.61, 5.66, 13.82], [3.07, 2.52, 14.7], [3.07, 0.62, 14.7], [4.61, 0.0, 15.59], [4.61, 5.03, 15.59], [4.61, 8.18, 15.59], [4.61, 3.15, 15.59], [6.15, 7.55, 16.48], [6.15, 5.66, 16.48], [4.61, 2.52, 17.37], [4.61, 0.62, 17.37], [6.15, 0.0, 18.25], [6.15, 5.03, 18.25], [6.15, 8.18, 18.25], [6.15, 3.15, 18.25], [4.61, 7.55, 19.14], [4.61, 5.66, 19.14], [3.07, 2.52, 20.04], [3.08, 0.63, 20.02], [4.6, 0.01, 20.92], [4.6, 5.02, 20.91], [4.62, 8.18, 20.89], [4.6, 3.14, 20.93], [6.15, 7.55, 21.76], [6.14, 5.64, 21.8], [4.59, 2.5, 22.74], [4.57, 0.62, 22.7], [3.05, 0.04, 23.7], [3.06, 4.97, 23.55], [3.04, 8.2, 23.46], [3.07, 3.13, 23.65], [4.57, 7.6, 24.22], [4.57, 5.7, 24.33], [7.68, 2.4, 6.91], [7.68, 0.69, 6.85], [9.22, 9.98, 7.46], [9.22, 5.07, 7.76], [9.22, 8.19, 7.7], [9.22, 3.26, 7.47], [7.68, 7.62, 8.43], [7.68, 5.69, 8.5], [6.15, 2.47, 9.41], [6.15, 0.63, 9.38], [7.68, 0.0, 10.25], [7.68, 5.05, 10.31], [7.68, 8.18, 10.28], [7.68, 3.17, 10.23], [9.22, 7.58, 11.15], [9.22, 5.66, 11.15], [7.68, 2.52, 12.04], [7.68, 0.62, 12.04], [9.22, 0.0, 12.93], [9.22, 5.03, 12.93], [9.22, 8.18, 12.93], [9.22, 3.15, 12.93], [7.68, 7.55, 13.82], [7.68, 5.66, 13.82], [6.15, 2.52, 14.7], [6.15, 0.62, 14.7], [7.68, 0.0, 15.59], [7.68, 5.03, 15.59], [7.68, 8.18, 15.59], [7.68, 3.15, 15.59], [9.22, 7.55, 16.48], [9.22, 5.66, 16.48], [7.68, 2.52, 17.37], [7.68, 0.62, 17.37], [9.22, 0.0, 18.25], [9.22, 5.03, 18.25], [9.22, 8.18, 18.25], [9.22, 3.15, 18.25], [7.68, 7.55, 19.14], [7.68, 5.66, 19.14], [6.15, 2.52, 20.05], [6.15, 0.63, 20.04], [7.69, 0.02, 20.92], [7.68, 5.03, 20.91], [7.7, 8.19, 20.91], [7.69, 3.15, 20.95], [0.03, 7.58, 21.77], [0.0, 5.7, 21.78], [7.69, 2.53, 22.79], [7.72, 0.65, 22.69], [6.15, 0.1, 23.59], [6.08, 4.9, 23.56], [6.16, 8.28, 23.49], [6.12, 3.05, 23.65], [7.69, 7.57, 24.26], [7.59, 5.71, 24.36], [0.17, 7.07, 39.23], [6.31, 4.56, 39.23], [2.4, 6.25, 38.5], [4.08, 3.74, 38.51], [8.53, 9.33, 38.11], [7.17, 6.81, 38.11], [1.69, 8.86, 37.86], [4.78, 6.36, 37.85], [5.8, 9.12, 36.73], [0.68, 6.61, 36.72], [3.26, 7.77, 36.06], [3.21, 5.25, 36.07], [7.86, 7.9, 35.99], [7.84, 5.39, 35.99], [0.75, 4.07, 35.29], [5.73, 6.59, 35.29], [4.78, 4.05, 34.41], [1.7, 6.56, 34.41], [7.17, 4.07, 33.87], [8.53, 6.58, 33.87], [3.92, 6.58, 33.35], [2.56, 9.09, 33.36], [6.3, 6.61, 32.79], [0.18, 9.06, 32.79], [1.17, 6.58, 31.95], [5.31, 9.09, 31.95], [7.85, 5.32, 31.2], [7.85, 7.84, 31.17], [3.24, 5.32, 31.18], [3.24, 7.84, 31.19], [5.31, 6.57, 30.46], [1.18, 4.06, 30.42], [0.19, 6.58, 29.54], [6.35, 4.04, 29.59], [2.53, 6.57, 29.03], [3.98, 4.03, 29.03], [8.48, 9.18, 28.52], [7.21, 6.45, 28.53], [1.66, 9.13, 28.01], [4.75, 6.53, 28.07], [5.63, 9.17, 27.12], [0.84, 6.37, 26.92], [3.26, 7.95, 26.5], [3.28, 5.36, 26.26], [7.81, 7.84, 26.59], [7.97, 5.21, 26.22], [0.79, 3.75, 25.67], [5.83, 6.46, 25.94], [0.17, 2.04, 39.23], [6.31, 9.59, 39.23], [2.4, 1.22, 38.5], [4.08, 8.77, 38.51], [8.53, 4.29, 38.11], [7.17, 1.78, 38.11], [1.69, 3.83, 37.86], [4.78, 1.33, 37.85], [5.8, 4.09, 36.73], [0.68, 1.58, 36.72], [3.26, 2.73, 36.06], [3.21, 0.22, 36.07], [7.86, 2.87, 35.99], [7.84, 0.36, 35.99], [0.75, 9.1, 35.29], [5.73, 1.56, 35.29], [4.78, 9.08, 34.41], [1.7, 1.52, 34.41], [7.17, 9.1, 33.87], [8.53, 1.54, 33.87], [3.92, 1.55, 33.35], [2.56, 4.06, 33.36], [6.3, 1.58, 32.79], [0.18, 4.02, 32.79], [1.17, 1.54, 31.95], [5.31, 4.06, 31.95], [7.85, 0.29, 31.2], [7.85, 2.81, 31.17], [3.24, 0.29, 31.18], [3.24, 2.81, 31.19], [5.3, 1.55, 30.42], [1.16, 9.09, 30.45], [0.15, 1.54, 29.58], [6.28, 9.1, 29.59], [2.52, 1.57, 29.04], [3.92, 9.13, 29.05], [8.59, 4.03, 28.49], [7.15, 1.54, 28.47], [1.8, 3.99, 27.95], [4.72, 1.62, 27.92], [5.77, 4.05, 27.16], [0.71, 1.48, 27.11], [3.24, 2.8, 25.84], [3.14, 0.37, 26.35], [7.83, 2.77, 26.29], [7.69, 0.34, 26.17], [0.49, 9.1, 25.77], [5.72, 1.73, 25.59]], "relaxed_positions_A": [[1.54, 2.4, 6.91], [1.54, 0.69, 6.85], [3.07, 9.98, 7.46], [3.07, 5.07, 7.76], [3.07, 8.19, 7.7], [3.07, 3.26, 7.47], [1.54, 7.62, 8.43], [1.54, 5.69, 8.5], [0.0, 2.47, 9.41], [9.22, 0.63, 9.38], [1.54, 0.0, 10.25], [1.54, 5.05, 10.31], [1.54, 8.18, 10.28], [1.54, 3.17, 10.23], [3.07, 7.58, 11.15], [3.07, 5.66, 11.15], [1.54, 2.52, 12.04], [1.54, 0.62, 12.04], [3.07, 0.0, 12.93], [3.07, 5.03, 12.93], [3.07, 8.18, 12.93], [3.07, 3.15, 12.93], [1.54, 7.55, 13.82], [1.54, 5.66, 13.82], [0.0, 2.52, 14.7], [0.0, 0.62, 14.7], [1.54, 0.0, 15.59], [1.54, 5.03, 15.59], [1.54, 8.18, 15.59], [1.54, 3.15, 15.59], [3.07, 7.55, 16.48], [3.07, 5.66, 16.48], [1.54, 2.52, 17.37], [1.54, 0.62, 17.37], [3.07, 0.0, 18.25], [3.07, 5.03, 18.25], [3.07, 8.18, 18.25], [3.07, 3.15, 18.25], [1.54, 7.55, 19.14], [1.54, 5.66, 19.14], [9.22, 2.52, 20.05], [0.0, 0.63, 20.03], [1.55, 0.03, 20.92], [1.53, 5.02, 20.91], [1.54, 8.2, 20.89], [1.53, 3.14, 20.94], [3.07, 7.53, 21.72], [3.06, 5.64, 21.79], [1.54, 2.55, 22.77], [1.56, 0.67, 22.7], [0.04, 0.05, 23.55], [9.16, 5.05, 23.53], [0.05, 8.2, 23.56], [-0.0, 3.22, 23.6], [1.62, 7.43, 24.39], [1.52, 5.6, 24.52], [4.61, 2.4, 6.91], [4.61, 0.69, 6.85], [6.15, 9.98, 7.46], [6.15, 5.07, 7.76], [6.15, 8.19, 7.7], [6.15, 3.26, 7.47], [4.61, 7.62, 8.43], [4.61, 5.69, 8.5], [3.07, 2.47, 9.41], [3.07, 0.63, 9.38], [4.61, 0.0, 10.25], [4.61, 5.05, 10.31], [4.61, 8.18, 10.28], [4.61, 3.17, 10.23], [6.15, 7.58, 11.15], [6.15, 5.66, 11.15], [4.61, 2.52, 12.04], [4.61, 0.62, 12.04], [6.15, 0.0, 12.93], [6.15, 5.03, 12.93], [6.15, 8.18, 12.93], [6.15, 3.15, 12.93], [4.61, 7.55, 13.82], [4.61, 5.66, 13.82], [3.07, 2.52, 14.7], [3.07, 0.62, 14.7], [4.61, 0.0, 15.59], [4.61, 5.03, 15.59], [4.61, 8.18, 15.59], [4.61, 3.15, 15.59], [6.15, 7.55, 16.48], [6.15, 5.66, 16.48], [4.61, 2.52, 17.37], [4.61, 0.62, 17.37], [6.15, 0.0, 18.25], [6.15, 5.03, 18.25], [6.15, 8.18, 18.25], [6.15, 3.15, 18.25], [4.61, 7.55, 19.14], [4.61, 5.66, 19.14], [3.07, 2.52, 20.04], [3.08, 0.63, 20.02], [4.6, 0.01, 20.93], [4.6, 5.01, 20.91], [4.62, 8.18, 20.89], [4.6, 3.14, 20.95], [6.15, 7.54, 21.77], [6.14, 5.64, 21.81], [4.57, 2.49, 22.77], [4.57, 0.61, 22.7], [3.05, 0.03, 23.71], [3.07, 4.97, 23.57], [3.03, 8.18, 23.45], [3.06, 3.13, 23.7], [4.55, 7.61, 24.26], [4.57, 5.69, 24.37], [7.68, 2.4, 6.91], [7.68, 0.69, 6.85], [9.22, 9.98, 7.46], [9.22, 5.07, 7.76], [9.22, 8.19, 7.7], [9.22, 3.26, 7.47], [7.68, 7.62, 8.43], [7.68, 5.69, 8.5], [6.15, 2.47, 9.41], [6.15, 0.63, 9.38], [7.68, 0.0, 10.25], [7.68, 5.05, 10.31], [7.68, 8.18, 10.28], [7.68, 3.17, 10.23], [9.22, 7.58, 11.15], [9.22, 5.66, 11.15], [7.68, 2.52, 12.04], [7.68, 0.62, 12.04], [9.22, 0.0, 12.93], [9.22, 5.03, 12.93], [9.22, 8.18, 12.93], [9.22, 3.15, 12.93], [7.68, 7.55, 13.82], [7.68, 5.66, 13.82], [6.15, 2.52, 14.7], [6.15, 0.62, 14.7], [7.68, 0.0, 15.59], [7.68, 5.03, 15.59], [7.68, 8.18, 15.59], [7.68, 3.15, 15.59], [9.22, 7.55, 16.48], [9.22, 5.66, 16.48], [7.68, 2.52, 17.37], [7.68, 0.62, 17.37], [9.22, 0.0, 18.25], [9.22, 5.03, 18.25], [9.22, 8.18, 18.25], [9.22, 3.15, 18.25], [7.68, 7.55, 19.14], [7.68, 5.66, 19.14], [6.15, 2.52, 20.05], [6.15, 0.62, 20.04], [7.69, 0.02, 20.92], [7.67, 5.02, 20.92], [7.69, 8.19, 20.92], [7.69, 3.15, 20.96], [0.03, 7.57, 21.77], [-0.0, 5.7, 21.78], [7.68, 2.52, 22.78], [7.71, 0.64, 22.7], [6.15, 0.1, 23.6], [6.08, 4.89, 23.58], [6.15, 8.27, 23.51], [6.11, 3.04, 23.66], [7.69, 7.57, 24.29], [7.59, 5.7, 24.4], [0.18, 7.04, 39.26], [6.32, 4.52, 39.26], [2.41, 6.21, 38.54], [4.09, 3.7, 38.54], [8.54, 9.29, 38.14], [7.18, 6.77, 38.14], [1.7, 8.82, 37.89], [4.79, 6.33, 37.88], [5.8, 9.09, 36.76], [0.69, 6.57, 36.75], [3.27, 7.73, 36.1], [3.22, 5.21, 36.1], [7.86, 7.86, 36.02], [7.85, 5.35, 36.03], [0.76, 4.04, 35.32], [5.74, 6.55, 35.32], [4.79, 4.01, 34.44], [1.71, 6.52, 34.44], [7.18, 4.03, 33.9], [8.54, 6.54, 33.9], [3.93, 6.54, 33.39], [2.57, 9.06, 33.39], [6.31, 6.58, 32.82], [0.19, 9.02, 32.82], [1.18, 6.54, 31.98], [5.32, 9.06, 31.98], [7.86, 5.28, 31.23], [7.86, 7.8, 31.2], [3.25, 5.28, 31.22], [3.24, 7.8, 31.22], [5.31, 6.54, 30.49], [1.19, 4.03, 30.46], [0.19, 6.53, 29.57], [6.36, 4.01, 29.6], [2.53, 6.53, 29.05], [3.98, 4.03, 29.05], [8.5, 9.13, 28.55], [7.21, 6.45, 28.57], [1.68, 9.15, 28.03], [4.76, 6.51, 28.09], [5.67, 9.14, 27.16], [0.84, 6.34, 26.97], [3.28, 7.93, 26.52], [3.27, 5.34, 26.3], [7.83, 7.82, 26.6], [7.97, 5.19, 26.27], [0.78, 3.75, 25.64], [5.84, 6.46, 25.95], [0.18, 2.01, 39.26], [6.32, 9.55, 39.26], [2.41, 1.18, 38.54], [4.09, 8.73, 38.54], [8.54, 4.26, 38.14], [7.18, 1.74, 38.14], [1.7, 3.79, 37.89], [4.79, 1.29, 37.88], [5.8, 4.05, 36.76], [0.69, 1.54, 36.75], [3.27, 2.7, 36.1], [3.22, 0.18, 36.1], [7.86, 2.83, 36.02], [7.85, 0.32, 36.03], [0.76, 9.07, 35.32], [5.74, 1.52, 35.32], [4.79, 9.04, 34.44], [1.71, 1.49, 34.44], [7.18, 9.06, 33.9], [8.54, 1.51, 33.9], [3.93, 1.51, 33.39], [2.57, 4.02, 33.39], [6.31, 1.55, 32.82], [0.19, 3.99, 32.82], [1.18, 1.51, 31.98], [5.32, 4.03, 31.98], [7.86, 0.25, 31.23], [7.86, 2.77, 31.2], [3.25, 0.25, 31.22], [3.24, 2.77, 31.22], [5.31, 1.53, 30.46], [1.18, 9.06, 30.49], [0.16, 1.51, 29.61], [6.31, 9.09, 29.62], [2.53, 1.53, 29.04], [3.93, 9.08, 29.08], [8.6, 4.0, 28.49], [7.18, 1.51, 28.48], [1.79, 3.96, 27.97], [4.76, 1.58, 27.97], [5.78, 4.05, 27.15], [0.72, 1.46, 27.12], [3.28, 2.79, 26.1], [3.21, 0.33, 26.34], [7.85, 2.74, 26.27], [7.7, 0.31, 26.18], [0.51, 9.08, 25.79], [5.73, 1.68, 25.62]], "largest_force_eV_per_A": 0.068}, "notes_on_the_results": {"warnings": ["Alone, the slab of SiC has states deep in its gap, as a face that isn't fully reconstructed does. Its bare levels, the dipole and the work may therefore be far from a real surface's, and so may the line-up where the crystals hardly bond."]}, "run_times": ["structure search with the learned potential PET-MAD and D3 (264 atoms): 962 s on 16 vCPUs (AMD EPYC).", "r²SCAN+rVV10 potentials and edges of a bulk crystal in our DFT code (8 atoms): 9 s on 16 vCPUs (AMD EPYC).", "HSE06 band edges of a bulk crystal in our DFT code (8 atoms): 6 s on 16 vCPUs (AMD EPYC).", "r²SCAN+rVV10 relaxation of a slab in our DFT code, 7 runs (96 to 264 atoms): 99 to 1,955 s each on 16 vCPUs (Intel Xeon).", "r²SCAN+rVV10 single point of a slab in our DFT code, 3 runs (264 atoms): 345 to 700 s each on 60 vCPUs (AMD EPYC, Intel Xeon).", "r²SCAN+rVV10 single point of a slab in our DFT code, 4 runs (96 to 168 atoms): 93 to 169 s each on 16 vCPUs (Intel Xeon)."]}